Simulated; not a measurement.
{"formula": "Fr3Sb2Br9", "space_group": "P-3m1", "property": "orbital make-up of the electronic states", "method": {"name": "r²SCAN+rVV10, with Löwdin's projections of the states", "program": "our DFT code", "known_error": "In our tests on 61 crystals, our DFT code and VASP agreed within 0.05 eV on a centre and 1 point on a share nine times in ten, but another choice of orbitals often changes a share by 10 to 60% of itself, and typically moves a centre by 0.1 eV, or by 0.3 for an early metal's d and 0.7 for a metal's p."}, "notes": ["Our DFT code projects the states on free atoms' orbitals, made orthogonal by Löwdin's method, and our own script averages over energy, so counts and shares are approximate.", "A shell's centre is the mean energy of the middle 80% of its filled states, over all its element's atoms, and its marks are the means around their 10% and 90% points. Its count includes its share of the bonds, so a formally empty shell has one too.", "Energies are from the valence-band top, and states are counted down to −17 eV. A shell may have gaps between its marks, so its centre is a mean and needn't be a level. Weight in a distant band can pull a mark far out, and the centre too.", "The shares of the highest filled and the lowest empty state are means over any states that are degenerate with them. Those within 0.3 eV can differ, since a flatter band nearby can outweigh that state.", "The rest of the states lies in shells that aren't named, such as most elements' outer s, or in no orbital, as between the atoms. Most metals' empty p shells aren't projected on, so their neighbours' counts and shares take in part of that weight.", "These states are calculated without spin–orbit coupling, which would split Br 4p and Sb 5p.", "The remaining notes are on the crystal's structure and ground state.", "Nearly all the compounds of Fr from which the hull is built are copies of like elements' compounds, so a missing competing phase is likelier than usual.", "The gap of a halide in r²SCAN+rVV10 is typically 25 to 35% too narrow, by our tests.", "With spin–orbit coupling a gap in r²SCAN+rVV10 is usually too narrow, so it needn't be nearer the real one than the gap without."], "values": {"filled_shells": {"Sb 5s": {"electrons_per_atom": 1.9, "centre_eV": -7.97, "lower_mark_eV": -12.4, "upper_mark_eV": -0.6}, "Sb 5p": {"electrons_per_atom": 2.2, "centre_eV": null, "lower_mark_eV": null, "upper_mark_eV": -2.8}, "Br 4p": {"electrons_per_atom": 5.5, "centre_eV": -2.35, "lower_mark_eV": -4.3, "upper_mark_eV": -1.4}}, "shares_within_0.3_eV_of_the_valence_band_top_percent": {"Br 4p": 73, "Sb 5s": 24, "Sb 5p": 2, "the rest": 1}, "shares_within_0.3_eV_of_the_conduction_band_bottom_percent": {"Sb 5p": 64, "Br 4p": 25, "Sb 5s": 1, "the rest": 10}, "shares_of_the_highest_filled_state_percent": {"Br 4p": 73, "Sb 5s": 26, "the rest": 1}, "shares_of_the_lowest_empty_state_percent": {"Sb 5p": 62, "Br 4p": 24, "Sb 5s": 2, "the rest": 12}}, "structure": {"cell": {"a": 7.884, "c": 9.717}, "sites": [["Fr", "1a", 0, 0, 0], ["Fr", "2d", "1/3", "2/3", 0.33], ["Sb", "2d", "1/3", "2/3", 0.8099], ["Br", "3e", 0.5, 0, 0], ["Br", "6i", 0.1688, 0.8312, 0.6616]], "relaxed_in": "r²SCAN+rVV10", "starting_structure": "a guess, made by putting other elements into another crystal's structure, with its cell estimated from like compounds, by learned potentials and a fit to DFT's volumes"}, "ground_state": {"method": "r²SCAN+rVV10", "program": "our DFT code", "energy_above_hull_meV_per_atom": 0, "magnetic_order": "none"}, "notes_on_the_results": {"notes": ["Part of Sb 5p lies far down, among the s bands, which pull its lower mark down to −13.7 eV, and can pull its centre too, which comes out at −5.01 eV, so neither is given as a value."]}, "run_times": {"this_property": ["Our DFT code, r²SCAN+rVV10 single point with density of states (14 atoms, 48 k-points, 384-point k-mesh for the density of states): 43 s on 16 vCPUs (Intel Xeon)."]}}